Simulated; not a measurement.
{"formula": "Cs4La6OsBr13", "space_group": "P-1", "property": "Bader charges", "method": {"name": "r²SCAN+rVV10, with Bader's analysis of the density", "program": "our DFT code", "known_error": "In our tests on over 100 crystals, our DFT code's and VASP's mean charges of an element differed by 0.01 e in the median, and by about 0.3 e at most, in perchlorates, where our DFT code's match a calculation with all the electrons."}, "notes": ["Sites are numbered by element in the order of the structure's list, and are given only where an element's atoms differ by 0.05 e or more.", "A Bader charge is not an oxidation state: in a salt it's usually smaller, and in an alloy it also counts how the atoms share the space.", "Our own script averages the atoms' charges, and gives any maximum of the density on a bond between two like atoms of a non-metal or metalloid to those atoms.", "The values leave out spin–orbit coupling.", "The remaining notes are on the crystal's structure and ground state.", "r²SCAN+rVV10 can choose the wrong magnetic order, or give one to a crystal that really has none."], "caution": "The crystal's structure or ground state is in some doubt; see the notes after the results.", "values": {"mean_charges_e": {"Cs": 0.86, "La": 1.57, "Os": -2.66, "Br": -0.79}, "charges_of_unlike_sites_e": {"La1": 1.6, "La2": 1.6, "La3": 1.5}, "mean_basin_volumes_Å3": {"Cs": 41.4, "La": 24.3, "Os": 37.4, "Br": 42.4}}, "structure": {"cell": {"a": 9.374, "b": 9.579, "c": 12.011, "alpha": 68.58, "beta": 67.83, "gamma": 87.9}, "sites": [["Cs", "2i", 0.2855, 0.7177, 0.4977], ["Cs", "2i", 0.338, 0.326, 0.2737], ["La", "2i", 0.0302, 0.0179, 0.7502], ["La", "2i", 0.0236, 0.3209, 0.907], ["La", "2i", 0.3129, 0.0145, 0.9206], ["Os", "1a", 0, 0, 0], ["Br", "1b", 0, 0, 0.5], ["Br", "2i", 0.0043, 0.3265, 0.1725], ["Br", "2i", 0.0456, 0.3591, 0.6312], ["Br", "2i", 0.3258, 0.6704, 0.0129], ["Br", "2i", 0.3205, 0.9993, 0.1806], ["Br", "2i", 0.3746, -0.0047, 0.6551], ["Br", "2i", 0.3834, 0.3713, 0.7644]], "relaxed_in": "r²SCAN+rVV10", "starting_structure": "a guess, made by putting other elements into another crystal's structure, and relaxing or resizing it with learned potentials"}, "ground_state": {"method": "r²SCAN+rVV10", "program": "our DFT code", "energy_above_hull_meV_per_atom": 0, "magnetic_order": "ferromagnetic", "kind_of_order_is_decided_in_this_method": false}, "notes_on_the_results": {"notes": ["The basins leave out 3% of the cell, where the density is under 0.001 electrons per bohr³.", "The remaining notes are on the crystal's structure and ground state.", "The magnetic order is undecided, since a rougher run with opposed spins, which are slight within the atomic spheres, ended near or below parallel spins and wasn't followed up.", "In r²SCAN+rVV10, a gap as narrow as this crystal's is often half the real one, or less."]}, "run_times": {"this_property": ["Our DFT code, r²SCAN+rVV10 single point with Bader charges (24 atoms, 112 k-points, spin-polarised): 4.8 min on 16 vCPUs (Intel Xeon)."]}}